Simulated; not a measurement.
{"formula": "Fr3Ca2H7", "space_group": "I4/mmm", "property": "orbital make-up of the electronic states", "method": {"name": "r²SCAN, with Löwdin's projections of the states", "program": "our DFT code", "known_error": "In our tests on 61 crystals, our DFT code and VASP agreed within 0.05 eV on a centre and 1 point on a share nine times in ten, but another choice of orbitals often changes a share by 10 to 60% of itself, and typically moves a centre by 0.1 eV, or by 0.3 for an early metal's d and 0.7 for a metal's p."}, "notes": ["Our DFT code projects the states on free atoms' orbitals, made orthogonal by Löwdin's method, and our own script averages over energy, so counts and shares are approximate.", "A shell's centre is the mean energy of the middle 80% of its filled states, over all its element's atoms, and its marks are the means around their 10% and 90% points. Its count includes its share of the bonds, so a formally empty shell has one too.", "Energies are from the valence-band top, and states are counted down to −12 eV. A shell may have gaps between its marks, so its centre is a mean and needn't be a level. Weight in a distant band can pull a mark far out, and the centre too.", "The shares of the highest filled and the lowest empty state are means over any states that are degenerate with them. Those within 0.3 eV can differ, since a flatter band nearby can outweigh that state.", "The empty d shell of Ca is projected on for the shares, and not for the counts.", "The d shell of Ca is wide enough to take in part of the neighbours' states, so its weight in the filled states can be too high.", "The values leave out spin–orbit coupling.", "The remaining notes are on the crystal's structure and ground state.", "Nearly all the compounds of Fr from which the hull is built are copies of like elements' compounds, so a missing competing phase is likelier than usual.", "The gap in r²SCAN is typically 20 to 30% too narrow, by our tests."], "caution": "Some of these results are doubtful; see the notes after them.", "structure": {"cell": {"a": 4.635, "c": 25.141}, "sites": [["Fr", "2a", 0, 0, 0], ["Fr", "4e", 0, 0, 0.1867], ["Ca", "4e", 0, 0, 0.4073], ["H", "2b", 0, 0, 0.5], ["H", "4e", 0, 0, 0.3165], ["H", "8g", 0, 0.5, 0.0936]], "relaxed_in": "r²SCAN", "starting_structure": "a guess, made by putting other elements into another crystal's structure, with its cell estimated from like compounds, by learned potentials and a fit to DFT's volumes"}, "values": {"filled_shells": {"H 1s": {"electrons_per_atom": 1.6, "centre_eV": -0.88, "lower_mark_eV": -1.9, "upper_mark_eV": -0.3}}, "shares_within_0.3_eV_of_the_valence_band_top_percent": {"H 1s": 82, "Ca 3d": 6, "the rest": 11}, "shares_within_0.3_eV_of_the_conduction_band_bottom_percent": {"Ca 3d": 52, "H 1s": 2, "the rest": 46}, "shares_of_the_highest_filled_state_percent": {"H 1s": 90, "Ca 3d": 2, "the rest": 9}, "shares_of_the_lowest_empty_state_percent": {"Ca 3d": 51, "the rest": 49}}, "ground_state": {"method": "r²SCAN", "program": "our DFT code", "energy_above_hull_meV_per_atom": 5, "magnetic_order": "none"}, "notes_on_the_results": {"notes": ["The rest of the states lies in shells that aren't named, such as most elements' outer s, or in no orbital, as between the atoms. At the conduction-band bottom it is so large that the named shells are a poor description. Most metals' empty p shells aren't projected on, so their neighbours' counts and shares take in part of that weight."]}, "run_times": {"this_property": ["Our DFT code, r²SCAN single point with density of states, 2 runs (12 atoms, 6×6×6 k-mesh, 12×12×12 k-mesh for the density of states): 12 to 25 s each on 16 vCPUs.", "Of these, the runs added for the analysis of the shells (methods run: r²SCAN) used 3.2 vCPU-minutes.", "Of these, the runs added for the analysis of the band edges (methods run: r²SCAN) used 6.7 vCPU-minutes.", "A calculation may also rest on runs that weren't added for it."]}}